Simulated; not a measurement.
{"formula": "NaAu2F7", "space_group": "C2/c", "property": "effective masses", "method": {"name": "r²SCAN without spin–orbit coupling or phonons, as the bare bands' conductivity masses, averaged over each edge's carriers at 300 K", "program": "The DFT code and BoltzTraP2 26.3.1"}, "notes": ["A carrier's mass is the harmonic mean over directions.", "The distance to the next band is the least at one k-point, among the states within 0.1 eV of the edge.", "A density-of-states mass gives the effective density of states at 300 K, and can lie under the conductivity mass where a band isn't parabolic.", "Spin–orbit coupling on its heavy atoms can change the masses markedly.", "Coordinates of k are in the reciprocal axes of the conventional cell.", "The remaining notes are on the crystal's structure and ground state.", "In our tests on compounds of Rh, Ir, Pd, Pt or Au with oxygen or a halogen, the gap in r²SCAN was typically 30 to 50% narrower than HSE06's, which may itself be too wide.", "With spin–orbit coupling a gap in r²SCAN is usually too narrow, so it needn't be nearer the real one than the gap without."], "caution": "Some of these results are doubtful; see the notes after them.", "structure": {"cell": {"a": 9.884, "b": 8.882, "c": 7.543, "beta": 111.41}, "sites": [["Na", "4e", 0, 0.1905, 0.25], ["Au", "8f", 0.1865, 0.4389, 0.8799], ["F", "4e", 0, 0.6715, 0.25], ["F", "8f", 0.1329, -0.0356, -0.0095], ["F", "8f", 0.0848, 0.3973, 0.4424], ["F", "8f", 0.2074, 0.2255, 0.1761]], "relaxed_in": "r²SCAN", "starting_structure": "a guess, made by putting other elements into another crystal's structure, and relaxing or resizing it with learned potentials"}, "values": {"electron_mass_mₑ": 6.8, "electron_masses_by_direction_mₑ": {"along b": 5.9, "at 17° from the normal to the bc plane": 6.1, "at 17° from c": 9.2}, "electron_density_of_states_mass_mₑ": 5.3, "effective_density_of_conduction_states_at_300_K_per_cm3": 3.1e+20, "conduction_bottom_at": "Γ", "distance_to_the_next_conduction_band_eV": 0.04, "hole_mass_mₑ": 25, "hole_masses_by_direction_mₑ": {"at 10° from the normal to the bc plane": 21, "along b": 24, "at 10° from c": 32}, "hole_density_of_states_mass_mₑ": 26, "effective_density_of_valence_states_at_300_K_per_cm3": 3.4e+21, "valence_top_at": "zone-boundary point k = (0.5, 0.5, −0.5)", "distance_to_the_next_valence_band_eV": 0.0}, "ground_state": {"method": "r²SCAN", "program": "dft", "energy_above_hull_meV_per_atom": 20, "magnetic_order": "none"}, "notes_on_the_results": {"notes": ["The remaining notes are on the crystal's structure and ground state.", "The crystal's relaxation moved far from the starting structure."], "on_the_method": {"known_error": "We have no test on bands as narrow as its electrons' and holes', whose masses depend strongly on the functional, and whose real carriers often hop as small polarons."}}, "run_times": {"this_property": ["r²SCAN single point with band energies, 4 runs (20 atoms, 45 k-points): from 9 s (bands at 57 k-points) to 52 s (bands at 320 k-points) on 16 vCPUs (Intel Xeon), summing to 2.1 min.", "r²SCAN single point with band energies (20 atoms, 45 k-points, bands at 1 k-point): 15 s on 4 vCPUs (Intel Xeon).", "BoltzTraP2, band interpolation and Boltzmann transport (20 atoms, 12 bands, 247 irreducible k-points): 7 s on 4 vCPUs (AMD EPYC).", "Together these used 36 vCPU-minutes."]}}